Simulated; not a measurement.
{"formula": "Sc5GeBi2", "space_group": "Pnma", "property": "Bader charges", "method": {"name": "r²SCAN, with Bader's analysis of the density", "program": "our DFT code", "known_error": "In our tests on over 100 crystals, our DFT code's and VASP's mean charges of an element differed by 0.01 e in the median, and by about 0.3 e at most, in perchlorates, where our DFT code's match a calculation with all the electrons."}, "notes": ["Sites are numbered by element in the order of the structure's list, and are given only where an element's atoms differ by 0.05 e or more.", "A Bader charge is not an oxidation state: in a salt it's usually smaller, and in an alloy it also counts how the atoms share the space.", "Our own script averages the atoms' charges, and gives any maximum of the density on a bond between two like atoms of a non-metal or metalloid to those atoms.", "Electrons between the atoms, as in an electride, count as an atom's unless the density has a maximum there.", "The values leave out spin–orbit coupling."], "caution": "The crystal's structure or ground state is in some doubt; see the notes after the results.", "values": {"mean_charges_e": {"Sc": 1.25, "Ge": -2.42, "Bi": -1.91}, "charges_of_unlike_sites_e": {"Sc1": 0.96, "Sc2": 1.42, "Sc3": 1.33, "Sc4": 1.26}, "mean_basin_volumes_Å3": {"Sc": 14.4, "Ge": 34.7, "Bi": 39.3}}, "structure": {"cell": {"a": 11.265, "b": 8.709, "c": 7.564}, "sites": [["Sc", "4c", 0.003, 0.25, 0.037], ["Sc", "4c", 0.2154, 0.25, 0.333], ["Sc", "4c", 0.2917, 0.25, 0.859], ["Sc", "8d", 0.0615, 0.0579, 0.6817], ["Ge", "4c", 0.4753, 0.25, 0.0927], ["Bi", "8d", 0.1742, 0.5107, 0.0681]], "relaxed_in": "r²SCAN", "starting_structure": "a guess, made by putting other elements into another crystal's structure, and relaxing or resizing it with learned potentials"}, "ground_state": {"method": "r²SCAN", "program": "our DFT code", "energy_above_hull_meV_per_atom": 0, "magnetic_order": "ferromagnetic", "kind_of_order_is_decided_in_this_method": false}, "notes_on_the_results": {"notes": ["The remaining notes are on the crystal's structure and ground state.", "The magnetic order is undecided, since the lowest states are too close to rank with confidence. DFT often gives a metal weak moments that the real one lacks, so this one's may not be real."]}, "run_times": {"this_property": ["Our DFT code, r²SCAN single point with Bader charges (32 atoms, 120 k-points, spin-polarised): 2.5 min on 16 vCPUs (Intel Xeon)."]}}